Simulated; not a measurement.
{"property": "how strain changes a point defect's energies", "host": "hexagonal La2O3", "formula": "La2O3", "defect": "Zn on a site of La", "symbol": "Zn_La", "method": "Plane-wave PAW DFT, in a supercell of 120 sites with one k-point away from Γ, Gaussian smearing of 0.01 eV and no symmetry, at 0 K and without vibrations, dispersion or spin–orbit coupling. Each charge starts from its own lowest site, structure and spin, which a search of many sites, rebonded shapes and random moves had found in r²SCAN and HSE06, without strain. HSE06 relaxed the atoms to 0.005 eV/Å without strain, and to 0.01 at each strain of the series. DD-r²SCAN and r²SCAN each moved the atoms again, without strain. Each method has its own lattice and elastic constants, and its cutoff's middle is 510 eV in HSE06, 570 eV in DD-r²SCAN and 570 eV in r²SCAN. DD-r²SCAN is a dielectric-dependent global hybrid on r²SCAN, whose 22.5% of exact exchange is the inverse of r²SCAN's optical permittivity. Each relaxed cell was searched for lower electronic states. A strained one starts from the unstrained structure and magnetic order, so another form may come lower under strain. Dipoles come from the stress less the perfect supercell's, averaged over the defect's own symmetry. Charged formation energies have Kumagai and Oba's correction, with r²SCAN's static permittivity and its slope in the strain. Their dipoles take the band edge's own slope, in place of the program's estimated offset.", "known_error": "Against measurements, and as a share of their mean size, HSE06 missed the volumes of 12 dopants in Si, Ge, GaAs and diamond by 20% on average, the pressure shifts of 16 levels in Si, Ge, GaAs and InP by 19%, and the traceless dipoles of 6 defects in Si and diamond by 26%, with every clear sign right. Most of those levels' shifts are largely the band's own. No other host was checked, and so no oxide or nitride.", "definitions": "Strain and stress are positive in tension. The conventional cell's a lies along x and its b in the plane of x and y, and tensors are listed as xx, yy, zz, yz, xz and xy. The elastic dipole is minus the formation energy's slope in the strain, with the atoms' chemical potentials fixed. The relaxation volume is that energy's slope in the pressure, where 1 Å³ is 6.24 meV/GPa. It's the crystal's change of volume at a fixed number of sites. An atom's listed neighbours are only its nearest, and may leave out bonds that are over about a tenth longer. A charged defect's values depend on where its electrons go, and have the Fermi level tied to the valence band's top unless they name the conduction band. Where a strain splits either edge, dipoles and slopes take its mean, while the series takes the highest valence state and the lowest conduction one. In this host two valleys of the valence band's top are nearly level, so its slope is a blend of theirs. Under biaxial strain the crystal is a film on the named plane with a free face, and under uniaxial stress a bar along the named direction with free sides, both by linear elasticity. The values hold only for the printed form and its copies under the host's symmetry. Any form on an unlike site or along an unlike bond wasn't strained, though it can lie close in energy and have slopes of the other sign.", "notes": ["By the search it can also take the charge -3, 0, +1 and +2, at which it wasn't strained."], "host_crystal": {"space_group": "P-3m1", "a_b_c_Å": {"HSE06": [3.919, 3.919, 6.139], "DD-r²SCAN": [3.923, 3.923, 6.111], "r²SCAN": [3.935, 3.935, 6.127]}, "volume_per_atom_Å3": {"HSE06": 16.33, "DD-r²SCAN": 16.29, "r²SCAN": 16.43}, "bulk_modulus_GPa": {"HSE06": 117, "DD-r²SCAN": 121, "r²SCAN": 116}, "elastic_constants_in_HSE06_GPa": {"C11": 215, "C12": 127, "C13": 83, "C14": 35, "C24": -35, "C33": 138, "C44": 63, "C56": 35, "C66": 44}, "band_gap_eV": {"HSE06": 5.28, "DD-r²SCAN": 6.05, "r²SCAN": 4.23}, "gap_under_pressure_meV_per_GPa": {"HSE06": 5.2, "DD-r²SCAN": 3.0, "r²SCAN": 1.8}, "dipole_to_add_per_unit_charge_for_the_conduction_band_in_HSE06_eV": [3.6, 3.6, -1.3, 0.0, 0.0, 0.0]}, "states": [{"charge": -1, "net_spin_μB": 0, "structure_in_HSE06": {"point_group_within_0.1_Å": "3m", "in_words": "One Zn has 4 O at 1.99 to 2.12 Å, and lies 0.75 Å from a site of La, which in the perfect crystal has 7 neighbours at a mean 2.53 Å. The host's other largest moves are O by 0.43 Å, O by 0.36 Å, O by 0.32 Å and O by 0.32 Å.", "nearest_atoms_Å": ["Zn 0.00 0.00 0.00", "O 1.73 1.00 0.06", "O 0.00 -1.99 0.06", "O -1.73 1.00 0.06", "O 0.00 0.01 -2.12", "O 2.23 -1.29 2.37", "O -2.23 -1.29 2.37", "O 0.00 2.60 2.35"]}, "Bader_charges_and_volumes_in_HSE06": "Zn +1.29 e and 12.2 Å³; the perfect host's La +2.13 e and 18.6 Å³; the perfect host's O -1.42 e and 14.8 Å³", "elastic_dipole_eV": {"HSE06": [-4.1, -4.1, 1.4, 0.0, 0.0, 0.0], "DD-r²SCAN": [-5.7, -5.7, 0.1, 0.0, 0.0, 0.0], "r²SCAN": [-5.0, -5.0, -0.5, 0.0, 0.0, 0.0]}, "relaxation_volume_Å3": {"HSE06": -1.0, "DD-r²SCAN": -2.7, "r²SCAN": -2.9}, "relaxation_volume_with_the_Fermi_level_at_the_conduction_band_Å3": {"HSE06": -1.8, "DD-r²SCAN": -3.2, "r²SCAN": -3.2}, "slopes_of_the_formation_energy": {"meV_per_%_of_biaxial_strain": {"(0 0 1)": {"HSE06": 100, "DD-r²SCAN": 116, "r²SCAN": 93}}, "meV_per_%_of_strain_under_uniaxial_stress": {"[1 0 0]": {"HSE06": 17, "DD-r²SCAN": 22, "r²SCAN": 18}}}}], "agreement_of_the_methods": "Each of the defect's volumes and slopes has 3 methods. Of the 4 that aren't close to zero, they agree on every sign, and their range is a median 34% of the largest size.", "series_in_HSE06": {"hydrostatic_pressure": {"volume_change_%": [-1.5, 0.0, 1.5], "pressure_GPa": [1.81, 0.0, -1.7], "band_gap_eV": [5.284, 5.28, 5.272], "charge_-1": {"change_in_formation_energy_meV": [-24, 0, 2], "mean_distance_from_Zn_to_its_4_nearest_O_Å": [2.023, 2.026, 2.029]}}, "biaxial_strain_on_(0 0 1)": {"strain_%": [-2.0, -1.0, 0.0, 1.0, 2.0], "stress_GPa": [-5.24, -2.52, 0.0, 2.3, 4.39], "volume_change_per_unit_strain": 0.79, "band_gap_eV": [5.377, 5.353, 5.28, 5.163, 5.05], "rise_of_the_valence_top_beyond_its_mean_slope_meV": [62, 15, 0, 29, 56], "charge_-1": {"change_in_formation_energy_meV": [-318, -129, 0, 56, 80], "mean_distance_from_Zn_to_its_4_nearest_O_Å": [2.002, 2.014, 2.026, 2.037, 2.048]}}, "uniaxial_stress_along_[1 0 0]": {"strain_%": [-1.0, 0.0, 1.0], "stress_GPa": [-0.83, 0.0, 0.81], "volume_change_per_unit_strain": 0.13, "band_gap_eV": [5.257, 5.28, 5.249], "rise_of_the_valence_top_beyond_its_mean_slope_meV": [35, 0, 14], "charge_-1": {"change_in_formation_energy_meV": [-55, 0, -5], "mean_distance_from_Zn_to_its_4_nearest_O_Å": [2.024, 2.026, 2.028]}}}, "run_times": ["HSE06 relaxation and search for lower states of the perfect supercell, in the DFT code (120 atoms): 48 s on one H200.", "HSE06 relaxation and search for lower states, in the DFT code (120 atoms): 37 s on one H200.", "HSE06 relaxations and searches for lower states under strain of the perfect supercell, in the DFT code, 3 runs (120 atoms): 49 to 87 s each on one H200.", "HSE06 relaxations and searches for lower states under strain, in the DFT code (120 atoms): 175 s on one H200.", "DD-r²SCAN relaxation and search for lower states of the perfect supercell, in the DFT code (120 atoms): 39 s on one H200.", "DD-r²SCAN relaxation and search for lower states, in the DFT code (120 atoms): 42 s on one H200.", "r²SCAN relaxation and search for lower states of the perfect supercell, in the DFT code (120 atoms): 177 s on 8 vCPUs (AMD EPYC).", "r²SCAN relaxation and search for lower states, in the DFT code (120 atoms): 369 s on 8 vCPUs (Intel Xeon)."]}